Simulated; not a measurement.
{"subject": "Segregation of H as an interstitial, at charge +1, to the (101) twin boundary of HfO2 (monoclinic)", "series": ["Guests as interstitials at the (101) twin boundary of HfO2 (monoclinic), in which the guest or its charge changes", "H as an interstitial, at charge +1, at the grain boundaries of HfO2 (monoclinic), in which the boundary changes"], "method": "Plane-wave PAW r²SCAN, at a cutoff of 540 eV, with no spin–orbit coupling, zero-point energy or entropy. The periodic cell has 240 sites and one guest for every 0.82 nm² of the boundary, 9.5 Å from its images. Its size is fixed, and its second boundary is 16.9 Å away. The learned potential PET-MAD proposed forms at the boundary from 104 starts, and another from 268 more. r²SCAN relaxed 27 of those forms, mostly the likeliest to be lowest, and then 2 distortions of its lowest. The perfect crystal, in a cell of 240 sites, was searched likewise. Throughout, the perfect crystal included, the guest is an added atom. It may prefer another sort of site, which isn't compared here. A guest beside a vacancy wasn't tried, and a large one may lie lower there. Relaxations ran to 0.015 eV/Å, looser than the program's default, on 2 k-points with a Gaussian smearing of 0.01 eV. Each energy is a single point, with a search for lower electronic states, extrapolated to no smearing. The other cells' meshes are about as dense. The other methods are such single points on r²SCAN's lowest structures, scaled to their own volume of HfO2: HSE06 (510 eV, lengths × 1), DD-PBE0 (510 eV, lengths × 1.001) and PBEsol (510 eV, lengths × 0.9974). DD-PBE0 is the dielectric-dependent hybrid, with 22.0% of exact exchange, from r²SCAN's ε∞ of the crystal. The hybrids' search is the program's lighter one, without its test of stability. The cell's charge is fixed, on a uniform background. No energy or level is corrected for its images, whose effect only partly cancels between sites, and the boundary has no space charge of its own. Levels are one-electron energies, averaged over the k-points and counted from the perfect crystal's valence edge in the same method. Up to four near the gap are listed, if they lie in it or have a fifth of their weight near the guest. Neighbours are an element's atoms up to 1.25 times as far as its nearest. A segregation energy is a form's energy less that of the guest's lowest form in the perfect crystal, so a negative one means that the boundary binds it. For that, the perfect crystal's form was copied to places in the middle of a grain of the same cell and relaxed there, and their mean is the zero. The other methods take one copy, and are corrected by how far that lies from the mean in r²SCAN. Whether the guest would dissolve or precipitate isn't tested.", "known_errors": "In our tests on 5 cases in oxides, twice the area moved the lowest segregation energy by 0.07 eV on average (12% of the mean size, and at most 0.29 eV). Harder searches on other potentials found a form over 0.05 eV lower, in the bulk or at the boundary, in none of 12 random cases.", "lab_check": "Our segregation energies in oxides have no lab check, as we found no usable measurement.", "clean_boundary": {"method": "r²SCAN", "crystal": "monoclinic", "disorientation_deg": 180.0, "energy_J_m2": 0.624, "excess_volume_A": 0.1, "roomiest_hole_radius_A": 2.08, "roomiest_hole_radius_in_the_bulk_A": 2.03, "repeat_in_coincidence_cells": 1, "found_by": "A search of 1,187 trials on interatomic potentials, ranked by the learned PET-MAD, varied the grains' slide, the boundary's number of atoms and its repeat, at the crystal's composition. r²SCAN relaxed the lowest candidates, and this is the lowest of those that ended soundly, or the simplest that ties with it."}, "gap_of_the_perfect_crystal_eV": {"r²SCAN": 4.59, "HSE06": 5.68, "DD-PBE0": 6.15, "PBEsol": 4.0}, "in_the_perfect_crystal": [{"form": "interstitial", "r²SCAN": {"nearest_site_of_the_clean_cell_A": 1.19, "guest_to_neighbours_A": {"O": [0.98]}, "guest_Voronoi_volume_A3": 8.5, "largest_move_of_the_host_A": 0.22, "guest_Bader_charge_e": 0.59, "levels": []}}, {"form": "interstitial", "r²SCAN": {"nearest_site_of_the_clean_cell_A": 1.18, "guest_to_neighbours_A": {"O": [0.97]}, "guest_Voronoi_volume_A3": 8.5, "largest_move_of_the_host_A": 0.21, "guest_Bader_charge_e": 0.59, "levels": [], "above_the_lowest_eV": 0.06}}], "in_a_grains_middle": [{"form": "interstitial", "r²SCAN": {"nearest_site_of_the_clean_cell_A": 1.21, "guest_to_neighbours_A": {"O": [0.98]}, "guest_Voronoi_volume_A3": 8.5, "largest_move_of_the_host_A": 0.24, "guest_Bader_charge_e": 0.59, "levels": [{"eV": 4.53, "filling": 0.0, "share_on_the_guest": 0.01, "share_within_3.2_A": 0.33}, {"eV": 4.68, "filling": 0.0, "share_on_the_guest": 0.01, "share_within_3.2_A": 0.24}], "copies_from_their_mean_eV": [0.0, 0.0, 0.0, 0.0]}, "HSE06": {"levels": [{"eV": 5.62, "filling": 0.0, "share_on_the_guest": 0.01, "share_within_3.2_A": 0.33}, {"eV": 5.78, "filling": 0.0, "share_on_the_guest": 0.01, "share_within_3.2_A": 0.24}, {"eV": 5.86, "filling": 0.0, "share_on_the_guest": 0.01, "share_within_3.2_A": 0.21}]}}], "at_the_boundary": [{"form": "interstitial, 1.7 Å from the plane", "such_places_per_nm2": 4.86, "r²SCAN": {"nearest_site_of_the_clean_cell_A": 1.25, "guest_to_neighbours_A": {"O": [0.98]}, "guest_Voronoi_volume_A3": 9.1, "largest_move_of_the_host_A": 0.72, "guest_Bader_charge_e": 0.58, "levels": [{"eV": 4.51, "filling": 0.0, "share_on_the_guest": 0.0, "share_within_3.2_A": 0.22}], "segregation_energy_eV": -0.15}, "HSE06": {"levels": [{"eV": 5.61, "filling": 0.0, "share_on_the_guest": 0.0, "share_within_3.2_A": 0.22}]}}, {"form": "interstitial, 0.8 Å from the plane", "such_places_per_nm2": 4.86, "r²SCAN": {"nearest_site_of_the_clean_cell_A": 0.93, "guest_to_neighbours_A": {"O": [0.97]}, "guest_Voronoi_volume_A3": 8.3, "largest_move_of_the_host_A": 0.66, "guest_Bader_charge_e": 0.59, "levels": [{"eV": 4.58, "filling": 0.0, "share_on_the_guest": 0.02, "share_within_3.2_A": 0.31}, {"eV": 4.62, "filling": 0.0, "share_on_the_guest": 0.01, "share_within_3.2_A": 0.24}, {"eV": 4.66, "filling": 0.0, "share_on_the_guest": 0.0, "share_within_3.2_A": 0.2}], "segregation_energy_eV": -0.14}}, {"form": "interstitial, 1.2 Å from the plane", "such_places_per_nm2": 4.86, "r²SCAN": {"nearest_site_of_the_clean_cell_A": 1.19, "guest_to_neighbours_A": {"O": [1.0]}, "guest_Voronoi_volume_A3": 8.4, "largest_move_of_the_host_A": 0.21, "guest_Bader_charge_e": 0.62, "levels": [{"eV": 4.57, "filling": 0.0, "share_on_the_guest": 0.01, "share_within_3.2_A": 0.25}, {"eV": 4.65, "filling": 0.0, "share_on_the_guest": 0.01, "share_within_3.2_A": 0.2}], "segregation_energy_eV": -0.11}}, {"form": "interstitial, 4.0 Å from the plane", "such_places_per_nm2": 4.86, "r²SCAN": {"nearest_site_of_the_clean_cell_A": 1.17, "guest_to_neighbours_A": {"O": [0.97]}, "guest_Voronoi_volume_A3": 8.7, "largest_move_of_the_host_A": 0.2, "guest_Bader_charge_e": 0.59, "levels": [{"eV": 4.55, "filling": 0.0, "share_on_the_guest": 0.01, "share_within_3.2_A": 0.25}, {"eV": 4.6, "filling": 0.0, "share_on_the_guest": 0.01, "share_within_3.2_A": 0.26}, {"eV": 4.66, "filling": 0.0, "share_on_the_guest": 0.01, "share_within_3.2_A": 0.2}], "segregation_energy_eV": -0.08}}, {"form": "interstitial, 0.9 Å from the plane", "such_places_per_nm2": 4.86, "r²SCAN": {"nearest_site_of_the_clean_cell_A": 1.17, "guest_to_neighbours_A": {"O": [1.02]}, "guest_Voronoi_volume_A3": 8.3, "largest_move_of_the_host_A": 0.17, "guest_Bader_charge_e": 0.61, "levels": [{"eV": 4.56, "filling": 0.0, "share_on_the_guest": 0.01, "share_within_3.2_A": 0.28}], "segregation_energy_eV": -0.05}}, {"form": "interstitial, 3.3 Å from the plane", "such_places_per_nm2": 4.86, "r²SCAN": {"nearest_site_of_the_clean_cell_A": 1.13, "guest_to_neighbours_A": {"O": [0.97]}, "guest_Voronoi_volume_A3": 8.8, "largest_move_of_the_host_A": 0.19, "guest_Bader_charge_e": 0.59, "levels": [{"eV": 4.56, "filling": 0.0, "share_on_the_guest": 0.01, "share_within_3.2_A": 0.2}, {"eV": 4.63, "filling": 0.0, "share_on_the_guest": 0.01, "share_within_3.2_A": 0.23}, {"eV": 4.67, "filling": 0.0, "share_on_the_guest": 0.01, "share_within_3.2_A": 0.26}], "segregation_energy_eV": -0.01}}], "lowest_form": {"segregation_energy_eV": {"r²SCAN": -0.15, "HSE06": -0.17, "DD-PBE0": -0.17, "PBEsol": -0.12}, "agreement": "The methods agree on the sign. In r²SCAN, HSE06, DD-PBE0 and PBEsol the boundary binds the guest. They span 0.05 eV, or 29% of the largest."}, "structure": {"about": "The lowest form at the boundary, relaxed in r²SCAN, in Å, from the guest outwards. The boundary is normal to z.", "cell": [[5.182, 7.943, 0.0], [-5.182, 7.943, 0.0], [0.0, 0.0, 33.82]], "atoms": "H 0.00 0.00 0.00; O 0.76 0.61 -0.03; O -1.63 0.21 1.40; O -1.60 0.22 -1.45; Hf -0.31 1.77 1.78; Hf -0.31 1.77 -1.80; Hf 2.40 -0.86 0.00; O -1.10 2.35 0.00; O 1.50 -1.19 1.94; O -1.30 -2.40 -0.13; O 1.56 -1.31 -1.97; O 1.21 -2.63 0.03; Hf -2.83 -0.75 -0.06; Hf 0.13 -2.79 -1.82; Hf 0.12 -2.79 1.83; O 1.21 1.27 -3.16; O 1.22 1.32 3.16; O -1.00 -1.66 3.14; O 1.22 3.23 1.45; O -1.02 -1.78 -3.14; O 3.48 0.26 -1.40; O 1.26 3.27 -1.46; O 3.61 0.07 1.37; O -1.32 1.51 3.63; Hf -2.45 -0.28 3.34; Hf -2.44 -0.34 -3.36; O -1.33 1.49 -3.66; O -4.21 0.77 -0.21; Hf 2.72 -0.29 3.31; Hf 2.73 -0.35 -3.34; O -3.61 -1.31 -1.99; O -1.39 3.59 -2.07; O -1.38 3.64 2.06; O -3.93 -0.87 1.89; Hf -2.53 3.72 0.00; O -1.60 -3.95 1.99; Hf -2.43 -4.17 0.04; O 0.90 -3.32 3.66; O -1.39 -4.41 -1.98; O 1.27 -4.65 -1.51; O 1.27 -0.70 4.85; O 1.27 -0.78 -4.84; O 0.85 -3.43 -3.69; O 1.27 -4.72 1.52; Hf 2.33 3.09 -3.48; Hf 2.38 3.15 3.43; O -3.98 1.27 -3.16; O -3.91 1.36 3.25; Hf 0.16 1.04 -5.18; Hf 0.17 1.12 5.17; Hf 0.17 5.14 -1.79; O 3.89 1.51 3.51; O 3.86 1.47 -3.63; Hf 0.12 5.19 1.83; Hf -2.89 3.11 -3.51; O 1.26 5.37 0.07; O -1.40 -0.49 5.34; Hf -2.88 3.18 3.51; O -1.39 -0.57 -5.34; Hf -0.29 -2.29 5.07; O -1.33 5.44 -0.04; Hf -0.29 -2.38 -5.07; O -0.99 -5.59 0.18; O 0.87 4.51 -3.66; O 0.97 4.67 3.61; O 1.63 2.43 -5.37; O 1.61 2.54 5.35; O -3.92 -0.71 4.83; O -3.91 -0.79 -4.84; O -1.68 -3.75 4.81; O -1.73 -3.80 -4.82; Hf -0.28 -6.24 -1.69; O 3.80 -0.50 5.32; O 3.79 -0.58 -5.32; O -1.68 4.18 4.84; O -1.74 4.16 -4.84; Hf 0.06 -6.70 1.55; O -3.55 2.42 -5.39; O -0.96 2.11 -6.50; O -0.97 2.17 6.50; O -0.99 6.19 -3.10; O -1.07 6.17 3.15; O 0.83 0.37 -7.06; O 0.84 0.45 7.06; O 1.21 -2.75 6.52; O 1.20 -2.84 -6.53; Hf 2.32 -0.93 6.83; Hf 2.32 -1.02 -6.84; Hf -2.87 -0.92 6.84; Hf -2.88 -1.01 -6.84; Hf -0.28 5.55 -5.05; O -1.32 -2.54 7.01; Hf -0.27 5.64 5.05; O -1.32 -2.63 -7.03; O 1.60 -5.40 5.40; Hf -2.43 3.50 -6.76; Hf -2.42 3.58 6.75; Hf 2.75 3.49 -6.75; Hf 2.75 3.58 6.72; O -4.36 0.45 7.04; O -4.36 0.36 -7.05; O 1.20 5.10 -6.52; O -1.76 0.16 8.18; O -1.76 0.06 -8.18; O 1.21 5.19 6.51; Hf 0.14 -6.82 5.15; Hf -0.29 1.44 -8.43; Hf -0.28 1.54 8.42; Hf 0.15 -6.91 -5.16; O -0.99 -5.77 6.48; O -0.97 -5.84 -6.49; O 1.27 3.05 -8.22; O 3.42 0.15 8.18; O 3.43 0.06 -8.18; O 1.27 3.14 8.20; O -1.32 5.32 -7.03; O -1.31 5.41 7.02; Hf 0.16 -2.97 8.52; O 1.65 -1.61 8.74; O 1.63 -1.68 -8.73; Hf 0.16 -3.07 -8.53; O -1.39 3.26 -8.71; O -1.39 3.36 8.70; O -3.53 -1.61 8.74; O -3.55 -1.68 -8.73; O 1.27 -4.80 8.21; O 1.27 -4.89 -8.22; Hf 0.16 4.88 -8.53; Hf 0.16 4.97 8.52; O -1.39 -4.59 8.69; O -1.39 -4.69 -8.71; O 1.20 1.09 9.89; O 1.19 0.99 -9.90; O -0.95 -1.88 9.85; O -0.97 -2.02 -9.87; Hf -2.43 -0.51 10.10; Hf -2.44 -0.62 -10.11; Hf 2.75 -0.51 10.10; Hf 2.75 -0.62 -10.10; O -1.32 1.31 10.39; O -1.34 1.20 -10.40; Hf -0.28 -6.41 8.41; Hf -0.29 -6.50 -8.42; O -3.98 1.09 9.89; O -3.99 0.99 -9.90; Hf 2.31 2.82 -10.21; Hf 2.31 2.92 10.19; Hf -2.88 2.82 -10.22; Hf -2.87 2.92 10.20; O 0.82 -3.65 10.42; O 0.88 -3.69 -10.42; O 3.85 1.20 -10.40; O 3.86 1.31 10.38; O 0.88 4.25 -10.42; O 0.82 4.29 10.42; O -0.97 5.93 -9.87; O -0.94 6.06 9.85; O 1.27 -0.95 11.58; O 1.27 -1.06 -11.57; Hf 0.16 0.75 -11.88; Hf 0.16 0.87 11.88; Hf -0.28 -2.56 11.78; Hf -0.28 -2.67 -11.79; O -1.39 -0.74 12.07; O -1.39 -0.85 -12.08; O -3.91 -0.95 11.58; O -3.91 -1.06 -11.57; O -1.69 3.81 -11.55; O -1.76 -3.93 11.53; O -1.76 4.01 11.54; O -1.69 -4.14 -11.55; O 1.53 2.24 -12.10; O 1.64 2.26 12.09; O 3.79 -0.74 12.06; O 3.80 -0.85 -12.08; O -3.55 2.26 12.09; O -3.66 2.24 -12.10; Hf -0.28 5.27 -11.79; Hf -0.28 5.38 11.78; O -0.97 1.94 13.23; O -1.09 1.69 -13.32; O 1.19 -3.00 13.26; O 0.93 0.17 -13.73; O 1.15 -3.02 -13.40; Hf 2.31 -1.17 13.57; O 0.88 0.26 13.78; Hf 0.16 -7.07 11.88; Hf 2.33 -1.27 -13.61; Hf 0.16 -7.19 -11.88; Hf -2.87 -1.17 13.57; Hf -2.85 -1.27 -13.61; O -1.41 -2.90 -13.67; Hf -2.44 3.33 13.46; Hf -2.46 3.22 -13.49; O -1.34 -2.79 13.75; Hf 2.75 3.33 13.45; Hf 2.72 3.22 -13.49; O 1.19 4.94 13.26; O 1.15 4.92 -13.40; O -4.26 0.17 -13.73; O -4.31 0.26 13.78; O -0.97 -6.00 13.23; O -1.41 5.05 -13.67; O -1.34 5.15 13.75; O -1.09 -6.25 -13.32; O -1.69 -0.18 14.90; O -1.31 -0.72 -15.04; Hf -0.19 1.24 -15.11; O 1.48 2.42 -14.92; Hf -0.27 1.28 15.14; O 1.27 2.90 14.93; O 3.49 -0.18 14.90; O 3.87 -0.72 -15.04; Hf 0.16 -3.23 15.23; Hf -0.19 -2.73 -15.36; O 1.53 -1.74 15.46; O 1.48 -1.56 -15.54; O -1.38 3.11 15.43; O 1.27 -5.05 14.93; O -1.31 3.24 -15.42; Hf 0.16 4.71 15.23; O -3.65 -1.74 15.46; O 1.48 -5.52 -14.92; O -3.70 -1.56 -15.54; O -1.31 -4.70 -15.42; Hf -0.19 5.21 -15.36; O -1.38 -4.83 15.43; Hf -0.19 -6.70 -15.11; Hf -0.27 -6.66 15.14; O 1.15 0.94 16.77; O -1.09 -2.29 16.68; O -1.41 1.07 -16.80; Hf -2.46 -0.75 16.84; Hf 2.72 -0.75 16.84; O 0.93 -3.81 -16.73; Hf 2.33 2.69 -16.86; O 3.77 1.07 -16.80; O 0.93 4.13 -16.73; O -4.03 0.94 16.77; Hf -2.85 2.69 -16.86; O -1.09 5.66 16.68"}, "run_times": ["relaxations with the learned potential PET-MAD, which propose the guest's sites, 2 runs (240 atoms): 890 to 1,315 s each on 16 vCPUs (AMD EPYC, Intel Xeon).", "r²SCAN relaxation, 51 runs (240 to 241 atoms): 168 to 1,454 s each on 16 vCPUs (AMD EPYC, AMD EPYC 9755, Intel Xeon, Intel Xeon 6975P-C, Intel Xeon Platinum 8259CL).", "drawing starts for a learned potential, 2 runs (240 atoms): 8 to 14 s each on 4 vCPUs (AMD EPYC, Intel Xeon).", "relaxations with a learned potential, and not DFT, 2 runs (241 atoms): 15 to 44 s each on one shared H100.", "r²SCAN relaxation, 2 runs (241 atoms): 18 to 20 s each on one H200.", "r²SCAN single point, with a search for lower electronic states, in the DFT code (240 atoms): 31 s on one H200.", "r²SCAN single point, with a search for lower electronic states, in the DFT code, 7 runs (240 to 241 atoms): 575 to 1,556 s each on 16 vCPUs (AMD EPYC, AMD EPYC 9755, Intel Xeon 6975P-C).", "r²SCAN band edges of the perfect crystal (12 atoms): 5 s on 16 vCPUs (AMD EPYC).", "HSE06 stresses of the perfect crystal, for its lattice, in the DFT code (12 atoms): 42 s on 16 vCPUs (AMD EPYC).", "HSE06 single point, with a search for lower electronic states, in the DFT code, 2 runs (241 atoms): 76 to 79 s each on one H100.", "HSE06 single point, with a search for lower electronic states, in the DFT code (240 atoms): 78 s on one H200.", "HSE06 band edges of the perfect crystal (12 atoms): 14 s on 16 vCPUs (AMD EPYC).", "r²SCAN electronic permittivity of the perfect crystal (12 atoms): 29 s on 16 vCPUs (AMD EPYC).", "DD-PBE0 stresses of the perfect crystal, for its lattice, in the DFT code (12 atoms): 34 s on 16 vCPUs (AMD EPYC).", "DD-PBE0 single point, with a search for lower electronic states, in the DFT code, 2 runs (241 atoms): 90 to 91 s each on one H100.", "DD-PBE0 single point, with a search for lower electronic states, in the DFT code (240 atoms): 88 s on one H200.", "DD-PBE0 band edges of the perfect crystal (12 atoms): 16 s on 16 vCPUs (AMD EPYC).", "PBEsol stresses of the perfect crystal, for its lattice, in the DFT code (12 atoms): 10 s on 16 vCPUs (AMD EPYC).", "PBEsol single point, with a search for lower electronic states, in the DFT code, 2 runs (241 atoms): 16 to 17 s each on one H100.", "PBEsol single point, with a search for lower electronic states, in the DFT code (240 atoms): 18 s on one H200.", "PBEsol band edges of the perfect crystal (12 atoms): 4 s on 16 vCPUs (AMD EPYC).", "r²SCAN relaxation, 16 runs (240 to 241 atoms): 14 to 42 s each on one H100.", "r²SCAN single point, with a search for lower electronic states, in the DFT code, 6 runs (241 atoms): 28 to 36 s each on one H100."]}